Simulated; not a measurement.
{"formula": "Ce2Sc2Si2O", "space_group": "I4/mmm", "property": "magnetic ground state among collinear orders", "method": {"name": "r²SCAN", "program": "dft", "known_error": "On compounds of Ce, Yb and the actinides in our tests, it told rightly whether a magnet has a net moment or is an antiferromagnet in 29 of 41, and gave moments to 30 of 43 that have no magnetic order. Its competing phases and elements may have used any of our builds. Put on one zero, their energies agreed within 0.13 meV per atom in nine of ten, but about one magnetic run in fifty ended in another state."}, "notes": ["The moments are spins alone, and a site's is that within a sphere whose radius is about 0.4 of its atom's shortest bond.", "The polarisation is averaged over about 0.1 eV.", "r²SCAN leaves the 4f electron of trivalent Ce at the Fermi level, which can make an insulator a metal. A partly filled 4f shell has several states in r²SCAN, and a calculation can end in one that is up to 0.1 eV per atom above the lowest.", "r²SCAN can give a metal moments that are too large, or that the real one lacks, and can choose the wrong order.", "The moment on Ce is the spin alone, without the orbital moment, which opposes the spin and is usually larger."], "caution": "Some of these results are doubtful; see the notes after them.", "structure": {"cell": {"a": 4.295, "c": 15.935}, "sites": [["Ce", "4e", 0, 0, 0.1732], ["Sc", "4c", 0, 0.5, 0], ["Si", "4e", 0, 0, 0.3776], ["O", "2a", 0, 0, 0]], "relaxed_in": "r²SCAN", "starting_structure": "a guess, made by putting other elements into another crystal's structure, and relaxing or resizing it with learned potentials"}, "values": {"magnetic_order": "ferromagnetic", "kind_of_order_is_decided_in_this_method": true, "net_moment_μB_per_formula_unit": 3.73, "magnetisation_T": 0.3, "site_moments_μB": {"Ce": 1.12, "Sc": 0.11, "Si": -0.05}, "spin_polarisation_at_fermi_level_percent": 60, "list_of_orders": [{"order": "parallel spins", "energy_meV_per_magnetic_atom": 0}, {"order": "spins opposed in none of the Ce–Ce pairs at 3.90 Å, none at 4.30 Å and all at 5.52 Å", "energy_meV_per_magnetic_atom": 23}, {"order": "spins opposed in 1/4 of the Ce–Ce pairs at 3.90 Å, 1/4 at 4.30 Å and half at 5.52 Å", "energy_meV_per_magnetic_atom": 46}, {"order": "spins opposed in half of the Ce–Ce pairs at 3.90 Å, half at 4.30 Å and all at 5.52 Å", "energy_meV_per_magnetic_atom": 66}]}, "ground_state": {"method": "r²SCAN", "program": "dft", "energy_above_hull_meV_per_atom": 0}, "notes_on_the_results": {"notes": ["By their coarse meshes of k-points, the list's energies can be several meV off.", "The pairs that O bridges at over 140° are Ce–O–Ce at 5.52 Å (180°).", "This is the lowest state found from ten collinear starts. The list's distances and energies, per Ce, are from rougher runs with fewer k-points, on the structure relaxed from parallel spins. With the two compared states relaxed and with the full k-points, the best other state lies 23 meV per Ce higher. The list leaves out further states, from +73 up.", "The search for the ground state has two passes, and its times and messages cover both. That descent is used where it ends clearly lower. The competing phases had no such descent, so a magnetic one may have a lower state too, which would raise the crystal against it. Other runs, those with parallel spins too, may have ended in higher fillings of the orbitals with no warning, so the differences between the magnetic orders can be off either way.", "The filling of the orbitals can lower the symmetry, and so split sites and k-points that would be equivalent. The space group, polarity and names of k-points here are those of the structure with any slight distortion averaged out."]}}